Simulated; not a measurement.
{"reaction": "Ir(acac)(cod) + BH3 → IrH(cod) + BH2OC(CH3)(CHC(CH3)(O))", "what": "Exchange of ligands in the gas: acac on Ir changes places with H on the B of BH3.", "abbreviations": {"acac": "acetylacetonate, C5H7O2", "cod": "1,5-cyclooctadiene, C8H12"}, "about": "One reaction of two uncharged molecules in the gas. The first is a precursor for atomic layer or chemical vapour deposition, a fragment of one or the product of its earlier exchanges, and the other a co-reactant, etchant, by-product or radical that it may meet. Such reactions run where doses overlap, and are only analogues of those on a surface. The reaction was listed by rule, so the same pair may react faster in another way, and its molecules may never have been made. Each is taken as a monomer, though some, such as BH3 and many of Al's, dimerise. Formulas show which atoms are joined, and no multiple bonds.", "method": {"program": "PySCF 2.15.1, in Gaussian basis sets with density fitting. Elements beyond Kr have scalar-relativistic core potentials, and lighter ones no relativity.", "search": "The learned potential OrbMol-v2 searched each molecule's shapes, conformers and spins. It sought the path from random guesses with the bonds half made, and by drawing the free molecules together, and followed each saddle down on both sides. Isomers of one complex are taken to interconvert freely.", "structures": "The lowest few forms of each molecule and the lowest path's saddles were relaxed in ωB97X-D3(BJ), in def2-TZVP with def2-SVP on C and H. So were that path's intermediates, and the reactants' complex and the deepest one where the potential binds them by over 34 kJ/mol, in one whole spin. That functional also gave the harmonic vibrations (by finite differences), the dipoles, the Mayer bond orders and the Hirshfeld charges, whose free atoms are spherical, spin-restricted Hartree–Fock ones.", "energies": "Single points on those structures in def2-TZVPD, with no counterpoise correction. ωB97M-V is the main method, and each molecule has the spin that is lowest in it. Open shells are unrestricted, and so is a singlet saddle, pair's complex or molecule with a partly filled d shell, where ωB97X-D3(BJ) finds that lower. Those states were tested for stability only in that functional, from which the others start. The d⁰ molecules of Cr, Ru and Os were tested too, unless a doubt says otherwise, but are taken as open shells only where all four functionals prefer that by 8 kJ/mol or more, since exact exchange favours it. Other singlet molecules are restricted and untested. r²SCAN has no exact exchange, and usually puts barriers too low. Spin–orbit coupling is left out, but for the levels of free O, OH and halogen atoms, which are from separate first-order PBE0 runs in our DFT code.", "thermal_terms": "Ideal gases at 1 bar, of rigid rotors with unscaled harmonic vibrations, each in one conformer. The entropy of modes under about 100 cm⁻¹ is damped by Grimme's formula. All the methods share these terms.", "rates": "Transition-state theory from the free reactants over each saddle, with Eckart's tunnelling. That is in series with their meeting, as hard spheres 5 Å across, and with the products' parting, by detailed balance with such a meeting (or for a single product, with its falling apart at kT/h). They're forward rates, in the limit of high pressure, with any complex in a steady state. An error of 10 kJ/mol changes one eightfold at 300 °C. The shared entropies' error can be tenfold too, and isn't in the spread."}, "known_errors": ["Against measurements on small molecules, ωB97M-V missed three of our five marks. Its reaction enthalpies are off by 7 kJ/mol on average (8%) in 27 cases with no transition metal, which passed, and by 20 (24%) in 14 with one, which missed. Its 16 rates of abstraction are off threefold on average, which passed. Its 12 other rates are off twentyfold, and their changes between like cases by 106%, which missed. The worst are its only two of transition metals: Ti(NMe2)4 with NH3 is ten million times too slow, for no known reason, and Fe(CO)4 with H2, which changes spin, 20,000 times too fast. Its 20 activation energies are off by 7 kJ/mol (42%), which missed. In that order CCSD(T), which lacks that Ti case, is off by 6%, 16%, elevenfold, eightfold and 21%. Four more cases have no calculated rate. Nearly all the rates are of silanes and germanes, and none is of Mo, W, Ru, Rh or Ir, nor of an exchange between centres, a silylation, an addition to an oxo or a transfer of O.", "In 47 random cases with a rate, most of them small, a separate search from other random starts gave one over ten times higher in 1 (2%), by 300,000 times, and over ten times lower in 2.", "DFT refines only the potential's lowest saddle for a stage, unless that fails. "], "molecules": {"Ir(acac)(cod)": {"spin": "singlet", "reacting_bonds": ["Ir–O 2.06 Å, order 0.44; summed over that group's 2 donor atoms, 0.87"], "charges_e": ["Ir +0.20"], "dipole_D": 1.87, "symmetry_number": 2}, "BH3": {"spin": "singlet", "reacting_bonds": ["B–H 1.20 Å, order 0.98"], "charges_e": ["B +0.18"], "dipole_D": 0.0, "symmetry_number": 6}, "IrH(cod)": {"spin": "singlet", "reacting_bonds": ["Ir–H 1.64 Å, order 0.91"], "charges_e": ["Ir +0.16"], "dipole_D": 2.11, "symmetry_number": 1}, "BH2OC(CH3)(CHC(CH3)(O))": {"spin": "singlet", "reacting_bonds": ["B–O 1.53 Å, order 0.79; summed over that group's 2 donor atoms, 1.58"], "charges_e": ["B +0.06"], "dipole_D": 5.1, "symmetry_number": 1}}, "reaction_enthalpy_at_298_K_kJ_mol": {"ωB97M-V": 19.9, "PW6B95-D3(BJ)": 8.5, "PBE0-D3(BJ)": 8.2, "r²SCAN-D4": 18.0, "range": "11.7 kJ/mol, 86% of their mean size", "signs": "agree"}, "of_which_zero_point_kJ_mol": 10.2, "reaction_entropy_at_298_K_J_mol_K": 38.6, "ωB97M-V_reaction_free_energy_at_1_bar_kJ_mol": {"100 °C": 4.9, "200 °C": 0.3, "300 °C": -4.3, "400 °C": -8.9}, "paths": [{"whole_spin": "singlet", "tries": 208, "path": "The lowest found. A lower one may exist.", "stages": [{"no_barrier": "On the potential the free reactants can fall together into an intermediate with both the old and the new bonds with no barrier. ωB97X-D3(BJ) single points at 25 places on that approach, from +5 to -80 kJ/mol over those molecules in their lowest spins, show none over 4 kJ/mol, though one between two of them wouldn't show, and that functional and basis tend to bind more than ωB97M-V does."}, {"saddle_between": "an intermediate with both the old and the new bonds and the products' complex, by descents on the potential, whose saddle is like this one", "imaginary_mode_cm-1": "62i", "enthalpy_over_the_free_reactants_at_298_K_kJ_mol": {"ωB97M-V": -43.5, "PW6B95-D3(BJ)": -54.3, "PBE0-D3(BJ)": -59.3, "r²SCAN-D4": -63.1, "range": "19.6 kJ/mol, 36% of their mean size", "signs": "agree"}, "of_which_zero_point_kJ_mol": 12.7, "entropy_at_298_K_J_mol_K": -155.5, "parting": ["Ir–O 2.05 Å, order 0.40", "B–H 1.98 Å, order 0.16"], "forming": ["Ir–H 1.60 Å, order 0.80", "B–O 1.49 Å, order 0.84"], "other_bonds_between_the_two": ["Ir–B 2.29 Å, order 0.56"], "charge_on_the_first_reactants_atoms_e": 0.21, "structure_Å": "Ir 0.00 0.00 0.00; C -4.33 0.36 0.58; H -4.07 1.03 1.41; H -4.82 0.95 -0.21; H -5.05 -0.40 0.92; C -3.08 -0.27 0.00; O -2.01 0.29 0.31; C -3.26 -1.46 -0.77; H -4.25 -1.91 -0.67; C -2.37 -2.18 -1.55; C -2.74 -3.57 -2.01; H -2.71 -3.61 -3.11; H -1.98 -4.28 -1.63; H -3.73 -3.88 -1.66; O -1.20 -1.82 -1.98; C -0.09 -2.03 0.94; H -1.14 -2.33 0.87; C 0.23 -1.10 1.93; H -0.59 -0.73 2.55; C 1.64 -0.88 2.46; H 1.58 -0.64 3.53; H 2.21 -1.82 2.40; C 2.39 0.25 1.73; H 3.48 0.14 1.86; H 2.13 1.21 2.20; C 2.04 0.37 0.26; H 2.32 1.33 -0.19; C 1.87 -0.73 -0.63; H 2.00 -0.52 -1.69; C 2.16 -2.18 -0.24; H 2.95 -2.22 0.52; H 2.57 -2.71 -1.12; C 0.90 -2.93 0.24; H 0.39 -3.36 -0.63; H 1.18 -3.77 0.89; B -0.72 -0.42 -2.14; H 0.21 -0.42 -2.90; H 0.03 1.12 -1.14; H -1.65 0.32 -2.36"}], "lowest_complexes_found": [{"what": "the products' complex", "enthalpy_over_the_free_reactants_at_298_K_kJ_mol": {"ωB97M-V": -147.1, "PW6B95-D3(BJ)": -141.2, "PBE0-D3(BJ)": -160.8, "r²SCAN-D4": -147.3, "range": "19.6 kJ/mol, 13% of their mean size", "signs": "agree"}, "entropy_at_298_K_J_mol_K": -188.9, "parting": ["Ir–O 2.87 Å, order 0.00", "B–H 3.24 Å, order 0.00"], "forming": ["Ir–H 1.65 Å, order 0.81", "B–O 1.42 Å, order 1.10; summed over that group's 2 donor atoms, 1.98"], "other_bonds_between_the_two": ["Ir–B 2.65 Å, order 0.17", "Ir–H 1.70 Å, order 0.48"], "charge_on_the_first_reactants_atoms_e": 0.03}, {"what": "an intermediate with both the old and the new bonds", "enthalpy_over_the_free_reactants_at_298_K_kJ_mol": {"ωB97M-V": -87.5, "PW6B95-D3(BJ)": -94.6, "PBE0-D3(BJ)": -106.4, "r²SCAN-D4": -96.4, "range": "18.9 kJ/mol, 20% of their mean size", "signs": "agree"}, "entropy_at_298_K_J_mol_K": -153.5, "parting": ["Ir–O 2.09 Å, order 0.32", "B–H 1.30 Å, order 0.71"], "forming": ["Ir–H 1.86 Å, order 0.27", "B–O 1.48 Å, order 0.80"], "other_bonds_between_the_two": ["Ir–B 2.24 Å, order 0.26", "Ir–H 1.87 Å, order 0.26"], "charge_on_the_first_reactants_atoms_e": 0.16}, {"what": "the reactants' complex", "enthalpy_over_the_free_reactants_at_298_K_kJ_mol": {"ωB97M-V": -61.6, "PW6B95-D3(BJ)": -56.2, "PBE0-D3(BJ)": -67.8, "r²SCAN-D4": -61.9, "range": "11.6 kJ/mol, 19% of their mean size", "signs": "agree"}, "entropy_at_298_K_J_mol_K": -152.5, "parting": ["Ir–O 2.12 Å, order 0.35; summed over that group's 2 donor atoms, 0.65", "B–H 1.26 Å, order 0.76"], "forming": ["Ir–H 1.94 Å, order 0.18", "B–O 2.98 Å, order 0.00"], "other_bonds_between_the_two": ["C–B 1.71 Å, order 0.71"], "charge_on_the_first_reactants_atoms_e": 0.34}]}], "rates": {"°C": [100, 200, 300, 400], "log10_rate_constant_cm3_per_molecule_and_s": {"ωB97M-V": [-10.3, -10.0, -10.3, -10.7], "PW6B95-D3(BJ)": [-9.3, -9.3, -9.5, -9.9], "PBE0-D3(BJ)": [-9.3, -9.2, -9.3, -9.6], "r²SCAN-D4": [-10.1, -9.6, -9.4, -9.5], "range": [1.0, 0.8, 1.0, 1.2]}, "ωB97M-V_log10_chance_per_collision": [-1.1, -0.8, -1.2, -1.6], "ωB97M-V_limited_at_300_°C_by": "a saddle", "ωB97M-V_tunnelling_factor_at_the_highest_saddle": [1.0, 1.0, 1.0, 1.0]}, "doubts": ["Some of these results are doubtful; see the notes after them."], "notes_on_the_results": {"doubts": ["Its highest saddle lies below the free reactants in electronic energy, where transition-state theory overstates the rate.", "At 100 °C and 1 bar a complex's free energy in ωB97M-V is 77 kJ/mol under both the free reactants' and the products'. So once collisions have cooled it the pair can be held there, and the products may come far more slowly than this rate, which counts only free reactants."]}, "run_times": ["search over shapes, conformers and spins, with the learned potential OrbMol-v2 (35 atoms): 185 s on 16 vCPUs (AMD EPYC).", "ωB97X-D3(BJ) relaxations and vibrations, and single points in four functionals, in PySCF (35 atoms): 6,619 s on 16 vCPUs (AMD EPYC).", "search over shapes, conformers and spins, with the learned potential OrbMol-v2, 3 runs (4 to 22 atoms): 12 to 72 s each on 4 vCPUs (AMD EPYC, Intel Xeon).", "ωB97X-D3(BJ) relaxations and vibrations, and single points in four functionals, in PySCF (4 atoms): 14 s on 4 vCPUs (AMD EPYC).", "ωB97X-D3(BJ) relaxations and vibrations, and single points in four functionals, in PySCF, 2 runs (17 to 22 atoms): 438 to 1,686 s each on 8 vCPUs (AMD EPYC).", "search for a reaction's path, with the learned potential OrbMol-v2, 2 runs (39 atoms): 1,865 to 3,022 s each on 16 vCPUs (AMD EPYC).", "ωB97X-D3(BJ) single points along a path, in PySCF (39 atoms): 2,324 s on 32 vCPUs (AMD EPYC).", "ωB97X-D3(BJ) saddle search and vibrations, and single points in four functionals, in PySCF (39 atoms): 9,108 s on 32 vCPUs (Intel Xeon).", "ωB97X-D3(BJ) relaxation of a complex, its vibrations, and single points in four functionals, in PySCF, 3 runs (39 atoms): 5,454 to 6,565 s each on 32 vCPUs (AMD EPYC)."]}